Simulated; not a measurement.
{"formula": "Ba3Sc2Ge4O14", "space_group": "C2", "property": "elastic stiffness", "method": {"name": "r²SCAN, from the stresses under strains of about 1% with the atoms relaxed, at 0 K", "program": "dft", "known_error": "In our tests of r²SCAN on semiconductors and insulators without moments, the bulk modulus was typically 6% from the measured one (167 crystals), and the shear modulus 4%, mostly too high (57)."}, "notes": ["The constants are the independent ones, in Voigt's notation, with x along a and y in the plane of a and b.", "The first three moduli are a polycrystal's, as Hill's means of Reuss's and Voigt's bounds, and they give the sound speeds and the Debye temperature. The hydrostatic bulk modulus is a single crystal's, in the limit of zero pressure. The minimum conductivity is Cahill's estimate of what vibrations alone would carry in the same solid fully disordered, at high temperature, and isn't the crystal's.", "An elastically stable crystal can still have unstable vibrations.", "The remaining notes are on the crystal's structure and ground state.", "The gap in r²SCAN is typically 20 to 30% too narrow, by our tests."], "values": {"bulk_modulus_GPa": 95.1, "shear_modulus_GPa": 44.7, "young_modulus_GPa": 116, "poisson_ratio": 0.3, "elastically_stable": true, "elastic_constants_GPa": {"C11": 146, "C12": 70.5, "C13": 64.4, "C22": 155, "C23": 65.6, "C33": 157, "C44": 44.8, "C55": 50.7, "C66": 44.3, "C15": -1.4, "C25": -14.3, "C35": -3.4, "C46": -2.9}, "density_g_per_cm3": 4.94, "hydrostatic_bulk_modulus_GPa": 94.7, "bulk_modulus_bounds_GPa": [94.7, 95.5], "shear_modulus_bounds_GPa": [44.3, 45.1], "universal_anisotropy_index": 0.1, "bulk_over_shear_modulus": 2.13, "young_moduli_along_x_y_z_GPa": [105, 108, 118], "linear_compressibilities_along_x_y_z_per_TPa": [3.66, 3.44, 3.46], "longitudinal_sound_speed_km_per_s": 5.6, "transverse_sound_speed_km_per_s": 3.01, "mean_sound_speed_km_per_s": 3.36, "debye_temperature_K": 407, "minimum_lattice_thermal_conductivity_W_per_m_K": 1.1}, "structure": {"cell": {"a": 15.1, "b": 8.331, "c": 5.438, "beta": 91.66}, "sites": [["Ba", "2a", 0, 0, 0], ["Ba", "4c", 0.209, 0.6665, 0.9862], ["Sc", "2a", 0, 0.4537, 0], ["Sc", "2b", 0, 0.6641, 0.5], ["Ge", "4c", 0.1258, 0.3338, 0.4705], ["Ge", "4c", 0.1683, 0.9588, 0.5112], ["O", "4c", 0.0612, 0.2683, 0.224], ["O", "4c", 0.0673, 0.6162, 0.199], ["O", "4c", 0.0881, 0.8417, 0.6478], ["O", "4c", 0.0917, 0.4733, 0.687], ["O", "4c", 0.1575, 0.156, 0.6421], ["O", "4c", 0.1746, 0.9543, 0.1981], ["O", "4c", 0.2288, 0.3985, 0.3406]], "relaxed_in": "r²SCAN", "starting_structure": "a guess, made by putting other elements into another crystal's structure, and relaxing or resizing it with learned potentials"}, "ground_state": {"method": "r²SCAN", "program": "dft", "energy_above_hull_meV_per_atom": 1, "magnetic_order": "none"}, "run_times": {"this_property": ["r²SCAN relaxation in a fixed cell for the elastic constants, 9 runs (23 atoms, 60 k-points): from 25 s (5 steps) to 58 s (6 steps) on 16 vCPUs, summing to 6.1 min."]}}